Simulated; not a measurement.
{"formula": "Li3CmAs2", "space_group": "P-3m1", "property": "Bader charges", "method": {"name": "r²SCAN, with Bader's analysis of the density", "program": "our DFT code", "known_error": "In our tests on over 100 crystals, our DFT code's and VASP's mean charges of an element differed by 0.01 e in the median, and by about 0.3 e at most, in perchlorates, where our DFT code's match a calculation with all the electrons."}, "notes": ["A Bader charge is not an oxidation state: in a salt it's usually smaller, and in an alloy it also counts how the atoms share the space.", "Our own script averages the atoms' charges, and gives any maximum of the density on a bond between two like atoms of a non-metal or metalloid to those atoms.", "Electrons between the atoms, as in an electride, count as an atom's unless the density has a maximum there.", "The values leave out spin–orbit coupling.", "The remaining notes are on the crystal's structure and ground state.", "Nearly all the compounds of Cm from which the hull is built are copies of like elements' compounds, so a missing competing phase is likelier than usual.", "r²SCAN can choose the wrong magnetic order in a metal."], "caution": "The crystal's structure or ground state is in some doubt; see the notes after the results.", "structure": {"cell": {"a": 4.264, "c": 6.875}, "sites": [["Li", "1a", 0, 0, 0], ["Li", "2d", "1/3", "2/3", 0.1441], ["Cm", "1b", 0, 0, 0.5], ["As", "2d", "1/3", "2/3", 0.7544]], "relaxed_in": "r²SCAN", "starting_structure": "a guess, made by putting other elements into another crystal's structure, with its cell estimated from like compounds, by learned potentials and a fit to DFT's volumes"}, "values": {"mean_charges_e": {"Li": 0.86, "Cm": 1.58, "As": -2.07}, "mean_basin_volumes_Å3": {"Li": 3.6, "Cm": 21.5, "As": 38.0}}, "ground_state": {"method": "r²SCAN", "program": "our DFT code", "energy_above_hull_meV_per_atom": 0, "magnetic_order": "ferromagnetic", "kind_of_order_is_decided_in_this_method": false}, "notes_on_the_results": {"notes": ["The remaining notes are on the crystal's structure and ground state.", "The magnetic order is undecided, since the lowest states are too close to rank with confidence.", "The gap depends on the order: in r²SCAN and on the same k-points, another state, with opposed spins and no net moment, has a gap of 0.49 eV.", "The ground state's bands, in r²SCAN, touch or overlap only slightly, and that functional can close a real gap."]}, "run_times": {"this_property": ["Our DFT code, r²SCAN single point with Bader charges (6 atoms, 1,152 k-points, spin-polarised): 98 s on 4 vCPUs (Intel Xeon)."]}}